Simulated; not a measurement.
{"series": "4 layers of WSe₂, stacked as AbA BcB CaC AbA", "what_changes": "the vertical field", "about": "These values are gathered from the members' own records, and the series may have further members that aren't given here. A pair of members is compared in the methods that have both. The methods disagree on it if two put it in opposite orders, each by more than any stated margin, and it's otherwise too close to tell if one is within that margin. Signs are counted likewise. A percentage is null where the mean size is within the margin. Agreement between methods doesn't show that they're right.", "quantities": [{"quantity": "the gap in the stack, in eV", "methods_and_checks": ["Plane-wave PAW DFT in VASP, for free-standing layers with static nuclei, each in its method's own structure. Any values in HSE06 or the RPA are instead single points on the r²SCAN+rVV10 structures. Each layer's type of structure is assumed, and it may never have been made in that form. A stacking's letters are its planes' sites from the bottom, with capitals for the anions and a space between layers. A step is the electrostatic potential in the vacuum above less that below. The response to a field wasn't checked against measurements. The atoms are held."], "members": [{"member": "−2 V/nm", "r²SCAN+rVV10": 1.105, "rev-vdW-DF2": 1.007, "LDA": 0.975, "HSE06": 1.453}, {"member": "−1 V/nm", "r²SCAN+rVV10": 1.277, "rev-vdW-DF2": 1.095, "LDA": 1.028}, {"member": "−0.4 V/nm", "r²SCAN+rVV10": 1.299, "rev-vdW-DF2": 1.101, "LDA": 1.02}, {"member": "0 V/nm", "r²SCAN+rVV10": 1.281, "rev-vdW-DF2": 1.081, "LDA": 0.997, "HSE06": 1.679}, {"member": "+0.4 V/nm", "r²SCAN+rVV10": 1.238, "rev-vdW-DF2": 1.044, "LDA": 0.963}, {"member": "+1 V/nm", "r²SCAN+rVV10": 1.132, "rev-vdW-DF2": 0.965, "LDA": 0.895}, {"member": "+2 V/nm", "r²SCAN+rVV10": 0.878, "rev-vdW-DF2": 0.795, "LDA": 0.752, "HSE06": 1.234}], "agreement": {"margin": 0.003, "all methods": {"on_each_member's_sign": {"agree": 7, "disagree": 0}, "on_each_pair's_order": {"agree": 17, "disagree": 4}}, "rev-vdW-DF2 against r²SCAN+rVV10": {"on_each_member's_sign": {"agree": 7, "disagree": 0}, "on_each_pair's_order": {"agree": 19, "disagree": 2}, "mean_difference": -0.16, "mean_absolute_difference_as_percent_of_the_mean_size": 13.7, "mean_absolute_difference_in_changes_between_members_as_percent_of_their_mean_size": 32.8}, "LDA against r²SCAN+rVV10": {"on_each_member's_sign": {"agree": 7, "disagree": 0}, "on_each_pair's_order": {"agree": 17, "disagree": 4}, "mean_difference": -0.226, "mean_absolute_difference_as_percent_of_the_mean_size": 19.2, "mean_absolute_difference_in_changes_between_members_as_percent_of_their_mean_size": 46.0}, "HSE06 against r²SCAN+rVV10": {"on_each_member's_sign": {"agree": 3, "disagree": 0}, "on_each_pair's_order": {"agree": 3, "disagree": 0}, "mean_difference": 0.367, "mean_absolute_difference_as_percent_of_the_mean_size": 33.8, "mean_absolute_difference_in_changes_between_members_as_percent_of_their_mean_size": 12.4}}}]}